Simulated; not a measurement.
{"formula": "Li3Ag4Zn2", "space_group": "P-3m1", "property": "plasma frequency and Fermi velocity", "method": {"name": "r²SCAN", "program": "The DFT code and BoltzTraP2 26.3.1", "known_error": "In our tests on 28 metals, its plasma frequencies missed the measured ones by 13% in the median and were mostly too high, most of all in the magnets Fe and FeSn, at 1.7 and 2.6 times the measured."}, "notes": ["BoltzTraP2 interpolated the bands from 415 irreducible k-points. The sums over the Fermi surface are at 300 K, without spin–orbit coupling. The plasma frequency is Drude's, unscreened. All electrons are taken to have one mean free path λ, which isn't calculated. Correlations that make electrons heavier are left out."], "structure": {"cell": {"a": 4.41, "c": 8.221}, "sites": [["Li", "1a", 0, 0, 0], ["Li", "2d", "1/3", "2/3", 0.4437], ["Ag", "2c", 0, 0, 0.3281], ["Ag", "2d", "1/3", "2/3", 0.1112], ["Zn", "2d", "1/3", "2/3", 0.7806]], "relaxed_in": "r²SCAN", "starting_structure": "a guess, made by putting other elements into another crystal's structure, and relaxing or resizing it with learned potentials"}, "values": {"plasma_frequency_eV": 7.38, "rms_fermi_velocity_1e5_m_per_s": 10.5, "resistivity_times_mean_free_path_1e-16_ohm_m2": 9.95, "lowest_plasma_frequency_eV": 6.13, "highest_plasma_frequency_eV": 7.94, "resistivity_times_mean_free_path_along_best_axis_1e-16_ohm_m2": 8.7, "resistivity_times_mean_free_path_along_worst_axis_1e-16_ohm_m2": 14.0}, "ground_state": {"method": "r²SCAN", "program": "dft", "energy_above_hull_meV_per_atom": 2, "magnetic_order": "none"}, "notes_on_the_results": {"notes": ["The plasma frequency is 7.94 eV in the ab plane and 6.13 along c, with a root mean square of 7.38. On their own k-mesh, these sums have 0.29 states per eV and atom at the Fermi level.", "The resistivity times λ is 8.70 × 10⁻¹⁶ Ω m² in the ab plane and 14.0 along c, with a harmonic mean of 9.95."]}, "run_times": {"this_property": ["r²SCAN single point with band energies (9 atoms, 375 k-points, bands at 76 k-points): 24 s on 4 vCPUs (Intel Xeon).", "r²SCAN single point with band energies, 4 runs (9 atoms, 375 k-points): from 9 s (bands at 192 k-points) to 17 s (bands at 320 k-points) on 16 vCPUs (Intel Xeon), summing to 54 s.", "BoltzTraP2, band interpolation and Boltzmann transport, 3 runs (9 atoms, 6 bands): from 18 s (192 irreducible k-points) to 21 s (76 irreducible k-points) on 4 vCPUs (AMD EPYC), summing to 59 s.", "Together these used 20 vCPU-minutes."]}}